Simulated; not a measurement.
{"formula": "LaPdSbO6", "space_group": "P-31c", "property": "surface energy and band edges", "of": {"face": "(1 0 -1 0)", "terminations": ["La2O4, with PdSb at 1.51 Å beneath it as cut", "PdSb, with 4 O at 0.15 Å beneath it as cut"]}, "method": {"name": "r²SCAN on a slab", "program": "dft"}, "notes": ["The cut breaks 7.3 La–O (2.44 Å), 3.6 Pd–O (2.00 Å) and 3.6 Sb–O (1.99 Å) bonds per nm², for the two new faces together.", "The slab's two sides differ, so its energy and stress are their means, and any pair of numbers is in the order of the terminations.", "The slab is bare and stoichiometric. A learned potential (PET-OMat) chose its cut.", "The values leave out spin–orbit coupling.", "The remaining notes are on the crystal's structure and ground state.", "In our tests on compounds of Rh, Ir, Pd, Pt or Au with oxygen or a halogen, the gap in r²SCAN was typically 30 to 50% narrower than HSE06's, which may itself be too wide."], "caution": "Some of these results are doubtful; see the notes after them.", "values": {"mean_surface_energy_J_per_m2": null, "ionisation_energy_eV": null, "electron_affinity_eV": null}, "structure": {"cell": {"a": 5.232, "c": 10.473}, "sites": [["La", "2b", 0, 0, 0], ["Pd", "2c", "1/3", "2/3", 0.25], ["Sb", "2d", "2/3", "1/3", 0.25], ["O", "12i", 0.0012, 0.3673, 0.6446]], "relaxed_in": "r²SCAN", "starting_structure": "a guess, made by putting other elements into another crystal's structure, and relaxing or resizing it with learned potentials", "slab": {"atoms": 90, "thickness_A": 22.7, "surface_cell": {"a": 5.23, "b": 10.47, "gamma": 90.0}}}, "ground_state": {"method": "r²SCAN", "program": "dft", "energy_above_hull_meV_per_atom": 0, "magnetic_order": "none"}, "notes_on_the_results": {"notes": ["As cut, the slab has an electric field inside, from a polar cut or from charge that passes between its sides, and it wasn't relaxed. Another termination of this face needn't have one. Such a field tilts a slab's levels, and makes its energy depend on its thickness. So its figures are unreliable, and none is given as a value."], "on_the_method": {"known_error": "None applies, since it gives no value."}}, "run_times": {"this_property": ["The learned potential PET-OMat, first guess at the structure, which DFT may not use (18 atoms): 12 s on 4 vCPUs (Intel Xeon).", "The learned potential PET-OMat, screening and relaxations of candidate slabs, 3 runs (at most 128 atoms): from 80 s (1 face) to 9.7 min (13 faces) on 16 vCPUs, summing to 13 min.", "r²SCAN relaxation in a fixed cell, 6 runs (cell with vacuum): from 15 s (36 atoms, 8 k-points, 5 steps) to 3.2 min (90 atoms, 15 k-points, 8 steps) on 16 vCPUs, summing to 7.7 min.", "r²SCAN single point, 13 runs: from 14 s (54 atoms, 8 k-points, cell with vacuum) to 5.4 min (90 atoms, 66 k-points, cell with vacuum) on 16 vCPUs, summing to 16 min.", "r²SCAN single point, 3 runs (18 atoms): from 23 s (48 k-points) to 66 s (180 k-points) on 4 vCPUs (Intel Xeon), summing to 2.5 min.", "r²SCAN single point with band energies, 3 runs (bands at 22 k-points, cell with vacuum): from 43 s (72 atoms, 12 k-points) to 3.7 min (90 atoms, 18 k-points) on 16 vCPUs, summing to 8.0 min.", "r²SCAN single point with band energies, 2 runs (18 atoms, bands at 1 k-point): 11 s (32 k-points) and 12 s (48 k-points) on 4 vCPUs (Intel Xeon).", "HSE06 single point with band energies (18 atoms, 48 k-points, bands at 3 k-points): 17 s on 16 vCPUs (AMD EPYC).", "HSE06 single point, 3 runs (cell with vacuum): from 1.8 min (36 atoms, 6 k-points) to 6.0 min (54 atoms, 8 k-points) on 16 vCPUs (Intel Xeon), summing to 14 min.", "Together these used 16 vCPU-hours.", "These runs were for 4 cuts of its faces together."]}}